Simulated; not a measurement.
{"material": "P-4m2 CdZnTe₂(100) [zincblende (110)] on F-43m SiGe(110)", "family": "junctions of semiconductors and insulators", "design": {"substrate": "SiGe", "film": "CdZnTe2", "fit": 1}, "method": "One abrupt interface between two stoichiometric slabs in vacuum, at 0 K, with the film strained to the substrate. Indices are on the axes of each space group's standard setting. Each crystal was relaxed beforehand in r²SCAN+rVV10 in VASP. The learned potential PET-MAD ranked its faces and endings, and with D3 chose the arrangement, and but for magnetic metals and some other magnets set the film's thinning and inner displacements and each slab's far face, which DFT holds as they are. r²SCAN+rVV10 in our DFT code (PAW, 480 eV, dipole correction) relaxed up to 6 Å on each side of the interface, and the same atoms of each slab alone, for up to three pairs of endings. The values are those of the pair with the highest work of separation less the cost of its two cuts, which is the potential's less what the bare slabs gain in DFT. Band edges are those of the unstrained bulk crystals in HSE06, plus any spin–orbit shift from r²SCAN in VASP, lined up by the atoms' potentials in each slab's middle, and followed to the interface along any field there.", "check_against_measurements": {"summary": "The valence offsets were compared with published measurements on 103 pairs, whatever face was measured, and the conduction offsets on 40, many of them derived from measured gaps. They were 0.91 and 0.93 eV off (root mean square). Half of the valence offsets were within 0.38 eV, but 19 missed by over 1 eV, and the worst by 3.9 eV. Sorted afterwards, those with a face that is said to be made neutral by a partly filled plane, or with a warning of a field, did no better than predicting no change, and those with a gap of over 6 eV were about 1.2 eV off. The work and the dipole are unchecked. About a fifth of the library was added after this comparison: most of its magnets, ordered alloys and semimetals, every crystal of over 24 atoms, and those with Pr, Nd or a noble gas.", "properties": {"valence offset": {"bar": "missed, with a mean error in a change of 0.92 eV, against a bar of 0.35 and 1.76 for predicting no change", "least_change_taken_as_resolved": "0.95 eV"}, "conduction offset": {"bar": "missed, with a mean error in a change of 0.70 eV, against a bar of 0.35 and 1.42 for predicting no change", "least_change_taken_as_resolved": "0.95 eV"}}}, "known_limit": "Our DFT code often warns that a k-mesh, which is shifted off Γ, lacks the crystal's symmetry. For 107 bulk crystals with that warning, the HSE06 gaps were within 0.1 eV of VASP's. Its effect on the slabs is untested.", "warnings": ["Under this face, CdZnTe₂'s ordered cell has planes with unlike shares of Cd and Zn, where a random alloy's are alike. So its bare levels and the values belong to this ordering and ending, and needn't be the alloy's.", "CdZnTe₂ is a small ordered cell, which stands for a crystal whose mixed atoms are usually disordered. Its gap and band edges may differ from a random one's by a few tenths of an eV.", "Nothing tests how far the two crystals would react in time, or whether this interface could be grown. Other faces, endings or oxygen contents can give very different values."], "caution": "Some of these results are doubtful; see the notes after them.", "substrate": {"formula": "SiGe", "space_group": "F-43m", "lattice_lengths_A": [5.53, 5.53, 5.53], "face": "(110)", "cells_in_the_ending": 1, "outer_planes_before_relaxing": "SiGe, SiGe at 2.0 Å", "on_the_relaxed_bare_face": "each element's outermost atom lies at a depth of 0.0 Å for Ge and 0.8 Å for Si", "hse06_gap_eV": 1.01, "r2scan_rvv10_gap_without_spin_orbit_coupling_eV": 0.72, "spin_orbit_coupling_included": true, "bare_ionisation_energy_eV": 5.16, "bare_electron_affinity_eV": 4.15}, "film": {"formula": "CdZnTe2", "space_group": "P-4m2", "lattice_lengths_A": [4.431, 4.431, 6.381], "face": "(100)", "cells_in_the_ending": 1, "outer_planes_before_relaxing": "ZnTe, CdTe at 2.2 Å", "on_the_relaxed_bare_face": "each element's outermost atom lies at a depth of 0.0 Å for Te, 0.8 Å for Zn and 2.3 Å for Cd", "note": "The lattice lengths are the unstrained crystal's, and the bare levels the strained film's.", "hse06_gap_eV": 1.53, "r2scan_rvv10_gap_without_spin_orbit_coupling_eV": 1.36, "spin_orbit_coupling_included": true, "bare_ionisation_energy_eV": 5.43, "bare_electron_affinity_eV": 3.9}, "fit": "3 cells of CdZnTe₂(100) on 4 of SiGe(110), with [011] along [1-10], in 86.5 Å² and 164 atoms; the film is strained by +1.9% and +0.1% in the plane and −0.5% along its normal", "values": {"valence_offset_eV": -0.84, "conduction_offset_eV": -0.32, "work_of_separation_J_per_m2": 1.14, "shortest_distance_across_A": 2.36, "interface_dipole_eV": -0.56, "alignment": "staggered (type II), with the lower conduction edge in CdZnTe₂ and the higher valence edge in SiGe"}, "standard_errors": {}, "definitions": {"valence_offset_eV": "The film's valence edge less the substrate's.", "conduction_offset_eV": "The film's conduction edge less the substrate's.", "work_of_separation_J_per_m2": "The energy to part the interface into two relaxed slabs, with the film still strained.", "shortest_distance_across_A": "The shortest distance between an atom of the substrate and one of the film.", "interface_dipole_eV": "How far joining raises the film's levels against the substrate's, from where a common vacuum level puts them."}, "search": ["the learned potential PET-MAD, with D3's dispersion, relaxed 32 placings of 2 pairs of endings, and has a work of separation of 1.13 J/m² for this one", "SiGe ends, before relaxing and in one cell of its face, in SiGe, SiGe at 2.0 Å", "CdZnTe₂ ends, before relaxing and in one cell of its face, in ZnTe, CdTe at 2.2 Å", "CdZnTe₂'s indices are on its ordered cell's axes, and its (100) is the (110) face of its parent zincblende", "the far face of SiGe, away from the interface, is capped with hydrogen, which the count of atoms includes"], "other_endings": ["in the same DFT with CdZnTe₂ ending in CdTe, ZnTe at 2.2 Å, which ranks 0.11 J/m² behind: valence offset −0.79 eV, conduction offset −0.27 eV, dipole −0.64 eV and work of separation 1.03 J/m², with a bare ionisation energy of 5.31 eV for CdZnTe₂ and Cd–Si nearest across (its joined cell's furthest atom, of Cd, moved 1.16 Å; less sure, for states deep in a bare slab's gap and the start of a reaction or of mixing)"], "bonding": "shortest distance across 2.36 Å (Zn–Ge, the film's atom first); contacts within 1.17 times their covalent radii and 0.7 Å of both atoms' shortest: Zn–Ge 2.3 per nm² at 2.36–2.48 Å, Zn–Si 2.3 per nm² at 2.37–2.39 Å, Te–Si 2.3 per nm² at 2.51–2.68 Å, Te–Ge 2.3 per nm² at 2.67–2.75 Å", "structure": {"cell_A": [[7.821, 0.0, 0.0], [0.0, 11.061, 0.0], [0.0, 0.0, 60.48]], "symbols": "Ge Si Ge Si Ge Si Ge Si Ge Si Ge Si Ge Si Ge Si Ge Si Ge Si Ge Si Ge Si H H Ge Si Ge Si Ge Si Ge Si Ge Si Ge Si Ge Si Ge Si Ge Si Ge Si Ge Si Ge Si H H Ge Si Ge Si Ge Si Ge Si Ge Si Ge Si Ge Si Ge Si Ge Si Ge Si Ge Si Ge Si H H Ge Si Ge Si Ge Si Ge Si Ge Si Ge Si Ge Si Ge Si Ge Si Ge Si Ge Si Ge Si H H Cd Te Zn Te Cd Te Zn Te Cd Te Zn Te Cd Te Zn Te Cd Te Zn Te Cd Te Zn Te Cd Te Zn Te Cd Te Zn Te Cd Te Zn Te Cd Te Zn Te Cd Te Zn Te Cd Te Zn Te Cd Te Zn Te Cd Te Zn Te Cd Te Zn Te", "substrate_atoms": 104, "positions_from_the_learned_potential_A": [[1.96, 2.75, 9.11], [3.92, 1.4, 9.09], [0.01, 0.0, 11.03], [1.96, 4.15, 11.03], [1.96, 2.77, 12.98], [0.0, 1.38, 12.98], [0.0, 0.0, 14.94], [1.96, 4.15, 14.94], [1.96, 2.77, 16.89], [0.0, 1.38, 16.89], [0.0, 5.53, 18.85], [1.96, 4.15, 18.85], [1.96, 2.77, 20.8], [0.0, 1.38, 20.8], [0.0, 0.0, 22.76], [1.96, 4.15, 22.76], [1.96, 2.77, 24.71], [0.0, 1.38, 24.71], [7.79, 0.05, 26.72], [1.97, 4.11, 26.7], [1.93, 2.84, 28.76], [0.02, 1.4, 28.76], [0.24, 10.75, 30.52], [1.61, 4.24, 30.74], [1.96, 3.64, 7.85], [3.92, 0.52, 7.88], [1.96, 8.28, 9.11], [3.92, 6.93, 9.09], [0.01, 5.53, 11.03], [1.96, 9.68, 11.03], [1.96, 8.3, 12.98], [0.0, 6.91, 12.98], [0.0, 5.53, 14.94], [1.96, 9.68, 14.94], [1.96, 8.3, 16.89], [0.0, 6.91, 16.89], [0.0, 11.06, 18.85], [1.96, 9.68, 18.85], [1.96, 8.3, 20.8], [0.0, 6.91, 20.8], [0.0, 5.53, 22.76], [1.96, 9.68, 22.76], [1.96, 8.3, 24.71], [0.0, 6.91, 24.71], [0.01, 5.48, 26.63], [1.94, 9.74, 26.63], [1.96, 8.19, 28.41], [7.78, 6.9, 28.53], [7.63, 5.87, 30.64], [2.28, 9.43, 30.38], [1.96, 9.17, 7.85], [3.92, 6.05, 7.88], [5.87, 2.75, 9.11], [0.01, 1.4, 9.09], [3.92, 0.0, 11.03], [5.87, 4.15, 11.03], [5.87, 2.77, 12.98], [3.91, 1.38, 12.98], [3.91, 0.0, 14.94], [5.87, 4.15, 14.94], [5.87, 2.77, 16.89], [3.91, 1.38, 16.89], [3.91, 5.53, 18.85], [5.87, 4.15, 18.85], [5.87, 2.77, 20.8], [3.91, 1.38, 20.8], [3.91, 0.0, 22.76], [5.87, 4.15, 22.76], [5.87, 2.77, 24.71], [3.91, 1.38, 24.71], [3.89, 0.07, 26.71], [5.89, 4.08, 26.69], [5.85, 2.81, 28.74], [3.91, 1.4, 28.75], [4.12, 10.93, 30.6], [5.72, 4.45, 30.56], [5.87, 3.64, 7.85], [0.01, 0.52, 7.88], [5.87, 8.28, 9.11], [0.01, 6.93, 9.09], [3.92, 5.53, 11.03], [5.87, 9.68, 11.03], [5.87, 8.3, 12.98], [3.91, 6.91, 12.98], [3.91, 5.53, 14.94], [5.87, 9.68, 14.94], [5.87, 8.3, 16.89], [3.91, 6.91, 16.89], [3.91, 11.06, 18.85], [5.87, 9.68, 18.85], [5.87, 8.3, 20.8], [3.91, 6.91, 20.8], [3.91, 5.53, 22.76], [5.87, 9.68, 22.76], [5.87, 8.3, 24.71], [3.91, 6.91, 24.71], [3.94, 5.46, 26.62], [5.83, 9.73, 26.65], [5.87, 8.31, 28.55], [3.91, 6.88, 28.51], [3.58, 5.6, 30.52], [6.04, 9.47, 30.64], [5.87, 9.17, 7.85], [0.01, 6.05, 7.88], [6.67, 10.42, 51.92], [4.21, 0.38, 52.63], [3.17, 10.7, 50.34], [0.68, 0.65, 50.29], [7.04, 10.69, 48.1], [4.35, 0.49, 48.1], [3.14, 10.69, 45.89], [0.66, 0.64, 45.89], [7.04, 10.69, 43.69], [4.35, 0.49, 43.69], [3.14, 10.69, 41.49], [0.66, 0.64, 41.49], [7.04, 10.69, 39.28], [4.35, 0.49, 39.28], [3.08, 10.6, 37.19], [0.67, 0.64, 37.1], [7.02, 10.56, 35.01], [4.45, 0.58, 35.2], [3.57, 0.44, 32.82], [0.89, 0.51, 32.95], [1.45, 6.73, 51.92], [6.82, 7.76, 52.63], [5.78, 7.02, 50.34], [3.28, 8.02, 50.29], [1.83, 7.0, 48.1], [6.96, 7.86, 48.1], [5.75, 7.0, 45.89], [3.27, 8.01, 45.89], [1.83, 7.0, 43.69], [6.96, 7.86, 43.69], [5.75, 7.0, 41.49], [3.27, 8.01, 41.49], [1.83, 7.0, 39.28], [6.96, 7.86, 39.28], [5.72, 7.01, 37.09], [3.21, 7.96, 36.96], [1.77, 7.01, 34.7], [6.89, 7.78, 34.75], [6.66, 7.67, 32.09], [3.16, 7.69, 32.21], [4.06, 3.04, 51.92], [1.61, 4.07, 52.63], [0.56, 3.33, 50.34], [5.89, 4.33, 50.29], [4.44, 3.32, 48.1], [1.75, 4.18, 48.1], [0.54, 3.31, 45.89], [5.88, 4.33, 45.89], [4.44, 3.32, 43.69], [1.75, 4.18, 43.69], [0.54, 3.31, 41.49], [5.88, 4.33, 41.49], [4.44, 3.32, 39.28], [1.75, 4.18, 39.28], [0.55, 3.32, 37.12], [5.91, 4.36, 37.1], [4.44, 3.48, 34.93], [1.75, 4.19, 34.92], [0.8, 3.15, 32.7], [5.91, 3.0, 32.58]], "relaxed_positions_A": [[1.96, 2.75, 9.11], [3.92, 1.4, 9.09], [0.01, 0.0, 11.03], [1.96, 4.15, 11.03], [1.96, 2.77, 12.98], [0.0, 1.38, 12.98], [0.0, 0.0, 14.94], [1.96, 4.15, 14.94], [1.96, 2.77, 16.89], [0.0, 1.38, 16.89], [0.0, 5.53, 18.85], [1.96, 4.15, 18.85], [1.96, 2.77, 20.8], [0.0, 1.38, 20.8], [0.0, 0.0, 22.76], [1.96, 4.15, 22.76], [1.96, 2.77, 24.71], [0.0, 1.38, 24.71], [7.79, 0.05, 26.72], [1.97, 4.11, 26.7], [1.94, 2.83, 28.76], [0.03, 1.4, 28.75], [0.23, 10.75, 30.52], [1.63, 4.23, 30.74], [1.96, 3.64, 7.85], [3.92, 0.52, 7.88], [1.96, 8.28, 9.11], [3.92, 6.93, 9.09], [0.01, 5.53, 11.03], [1.96, 9.68, 11.03], [1.96, 8.3, 12.98], [0.0, 6.91, 12.98], [0.0, 5.53, 14.94], [1.96, 9.68, 14.94], [1.96, 8.3, 16.89], [0.0, 6.91, 16.89], [0.0, 11.06, 18.85], [1.96, 9.68, 18.85], [1.96, 8.3, 20.8], [0.0, 6.91, 20.8], [0.0, 5.53, 22.76], [1.96, 9.68, 22.76], [1.96, 8.3, 24.71], [0.0, 6.91, 24.71], [0.01, 5.49, 26.64], [1.94, 9.75, 26.63], [1.95, 8.2, 28.41], [7.78, 6.9, 28.53], [7.66, 5.86, 30.66], [2.27, 9.44, 30.37], [1.96, 9.17, 7.85], [3.92, 6.05, 7.88], [5.87, 2.75, 9.11], [0.01, 1.4, 9.09], [3.92, 0.0, 11.03], [5.87, 4.15, 11.03], [5.87, 2.77, 12.98], [3.91, 1.38, 12.98], [3.91, 0.0, 14.94], [5.87, 4.15, 14.94], [5.87, 2.77, 16.89], [3.91, 1.38, 16.89], [3.91, 5.53, 18.85], [5.87, 4.15, 18.85], [5.87, 2.77, 20.8], [3.91, 1.38, 20.8], [3.91, 0.0, 22.76], [5.87, 4.15, 22.76], [5.87, 2.77, 24.71], [3.91, 1.38, 24.71], [3.89, 0.07, 26.71], [5.9, 4.09, 26.68], [5.85, 2.81, 28.74], [3.91, 1.4, 28.75], [4.11, 10.93, 30.61], [5.74, 4.46, 30.55], [5.87, 3.64, 7.85], [0.01, 0.52, 7.88], [5.87, 8.28, 9.11], [0.01, 6.93, 9.09], [3.92, 5.53, 11.03], [5.87, 9.68, 11.03], [5.87, 8.3, 12.98], [3.91, 6.91, 12.98], [3.91, 5.53, 14.94], [5.87, 9.68, 14.94], [5.87, 8.3, 16.89], [3.91, 6.91, 16.89], [3.91, 11.06, 18.85], [5.87, 9.68, 18.85], [5.87, 8.3, 20.8], [3.91, 6.91, 20.8], [3.91, 5.53, 22.76], [5.87, 9.68, 22.76], [5.87, 8.3, 24.71], [3.91, 6.91, 24.71], [3.94, 5.46, 26.63], [5.83, 9.72, 26.66], [5.87, 8.31, 28.56], [3.91, 6.89, 28.51], [3.59, 5.6, 30.52], [6.03, 9.47, 30.66], [5.87, 9.17, 7.85], [0.01, 6.05, 7.88], [6.68, 10.41, 51.92], [4.22, 0.38, 52.63], [3.18, 10.7, 50.34], [0.68, 0.65, 50.3], [7.05, 10.69, 48.1], [4.36, 0.49, 48.1], [3.15, 10.69, 45.89], [0.67, 0.64, 45.9], [7.05, 10.69, 43.69], [4.36, 0.49, 43.69], [3.15, 10.69, 41.49], [0.67, 0.64, 41.49], [7.05, 10.69, 39.28], [4.36, 0.49, 39.28], [3.08, 10.59, 37.17], [0.67, 0.63, 37.1], [7.01, 10.54, 34.99], [4.46, 0.59, 35.21], [3.54, 0.42, 32.83], [0.89, 0.51, 32.97], [1.46, 6.73, 51.92], [6.83, 7.75, 52.63], [5.78, 7.02, 50.34], [3.29, 8.02, 50.3], [1.84, 7.0, 48.1], [6.97, 7.86, 48.1], [5.76, 7.0, 45.89], [3.28, 8.01, 45.9], [1.84, 7.0, 43.69], [6.97, 7.86, 43.69], [5.76, 7.0, 41.49], [3.28, 8.01, 41.49], [1.84, 7.0, 39.28], [6.97, 7.86, 39.28], [5.71, 7.01, 37.08], [3.2, 7.95, 36.96], [1.74, 7.02, 34.66], [6.86, 7.77, 34.75], [6.69, 7.66, 32.06], [3.15, 7.71, 32.22], [4.07, 3.04, 51.92], [1.61, 4.07, 52.63], [0.57, 3.33, 50.34], [5.9, 4.33, 50.3], [4.45, 3.32, 48.1], [1.75, 4.18, 48.1], [0.54, 3.31, 45.89], [5.88, 4.33, 45.9], [4.45, 3.32, 43.69], [1.75, 4.18, 43.69], [0.54, 3.31, 41.49], [5.88, 4.33, 41.49], [4.45, 3.32, 39.28], [1.75, 4.18, 39.28], [0.56, 3.31, 37.1], [5.92, 4.36, 37.11], [4.46, 3.48, 34.9], [1.77, 4.2, 34.94], [0.84, 3.15, 32.7], [5.94, 3.0, 32.58]], "largest_force_eV_per_A": 0.027}, "notes_on_the_results": {"warnings": ["Alone, the slab of SiGe has states deep in its gap, as a face that isn't fully reconstructed does. Its bare levels, the dipole and the work may therefore be far from a real surface's, and so may the line-up where the crystals hardly bond.", "The joined cell has rearranged, moving an atom of Te in CdZnTe₂ by 1.3 Å, and another search could end elsewhere.", "The crystals have begun to react or mix, and the values include that. These atoms have lost at least half of their shortest bonds to their own crystal, and are bonded to the other: 1 Zn of CdZnTe₂ (from Te to Si) and 1 Te of CdZnTe₂ (from Zn to Si)."]}, "run_times": ["structure search with the learned potential PET-MAD and D3 (164 atoms): 303 s on 16 vCPUs (Intel Xeon).", "r²SCAN+rVV10 potentials and edges of a bulk crystal in our DFT code, 2 runs (2 to 4 atoms): 3 to 5 s each on 16 vCPUs (AMD EPYC).", "HSE06 band edges of a bulk crystal in our DFT code, 2 runs (2 to 4 atoms): 4 to 8 s each on 16 vCPUs (AMD EPYC).", "r²SCAN+rVV10 relaxation of a slab in our DFT code, 5 runs (60 to 164 atoms): 33 to 318 s each on 16 vCPUs (AMD EPYC).", "r²SCAN+rVV10 single point of a slab in our DFT code, 5 runs (60 to 164 atoms): 49 to 293 s each on 16 vCPUs (AMD EPYC)."]}